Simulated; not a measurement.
{"material": "amorphous Si₇₇Y₁₃Mg₅Ta₅ oxynitride with 17% N", "family": "silicate, aluminate and oxynitride glasses", "design": {"Al": 0, "Mg": 5, "Sr": 0, "La": 0, "Y": 13, "Sc": 0, "Ta": 5, "Ti": 0, "nitrogen": 17}, "nominal_atomic_percent": {"Si": 27.89, "Y": 4.71, "Mg": 1.81, "Ta": 1.81, "O": 52.93, "N": 10.84}, "method": "One small cell of this glass, which a learned potential quenched from the melt. r²SCAN in the DFT code relaxed the atoms without spin, in a cell whose volume the potential had set, and HSE06 was run on the result. A gap lies between a cell's highest filled and lowest empty levels at Γ, so tail and defect states count. The formation energy is from the elements' crystals and O₂ and N₂ molecules, with no correction. The quench is many orders of magnitude faster than any real melt's, and the glass has no hydrogen or pores, so a deposited film may be denser or lighter. This composition may crystallise, unmix or lose nitrogen when it is really melted.", "check_against_measurements": "None of these values has been checked against measurements.", "atoms_in_the_cell": {"Mg": 2, "N": 9, "O": 43, "Si": 23, "Ta": 1, "Y": 4}, "shows_crystalline_order": false, "formation_energy_ev_per_atom": -2.667, "r2scan_gap_ev": 4.012, "hse06_gap_ev": 4.971, "relaxation": {"converged": true, "steps": 8, "energy_change_ev": -0.125, "largest_force_left_ev_per_angstrom": 0.047}, "structure_from_the_learned_potential": {"cubic_cell_side_angstrom": 10.411, "positions_angstrom": {"Mg": [[2.73, 2.134, 0.938], [4.385, 4.429, 5.168]], "N": [[5.089, 8.583, 0.546], [6.516, 5.391, 4.891], [7.575, 8.154, 5.725], [2.155, 3.928, 1.658], [6.886, 5.76, 7.804], [4.513, 4.936, 3.213], [3.375, 10.324, 9.389], [1.76, 3.712, 6.787], [9.693, 3.42, 2.025]], "O": [[2.779, 5.168, 8.73], [7.292, 5.062, 2.334], [3.828, 6.067, 0.877], [9.289, 0.48, 1.845], [2.74, 2.566, 9.131], [4.406, 9.448, 2.915], [2.33, 9.059, 1.1], [10.04, 8.505, 7.101], [0.474, 3.935, 9.308], [1.107, 0.829, 0.037], [6.208, 3.617, 9.514], [8.67, 3.974, 6.029], [5.258, 1.134, 0.373], [6.214, 6.161, 10.316], [4.526, 3.363, 1.046], [10.345, 6.471, 8.742], [5.957, 7.271, 2.872], [9.344, 8.246, 1.752], [2.46, 0.874, 2.479], [0.197, 5.699, 0.881], [1.067, 8.811, 9.241], [0.677, 5.334, 3.416], [1.988, 7.229, 7.309], [7.232, 2.641, 1.283], [1.775, 9.081, 3.579], [5.9, 0.373, 5.631], [7.022, 9.572, 2.102], [5.409, 8.49, 6.807], [7.82, 10.133, 7.316], [9.905, 6.792, 5.177], [6.093, 10.081, 8.955], [8.514, 4.846, 9.838], [4.686, 1.568, 7.663], [8.361, 9.6, 10.121], [0.968, 2.145, 4.865], [4.17, 7.248, 8.896], [4.245, 5.963, 6.535], [8.161, 1.559, 9.165], [9.754, 9.294, 4.531], [2.198, 1.012, 7.068], [6.033, 3.05, 5.914], [7.629, 3.036, 3.855], [3.715, 2.297, 5.384]], "Si": [[1.913, 3.844, 8.456], [1.887, 9.847, 10.144], [2.843, 9.711, 2.536], [4.816, 6.982, 10.367], [8.038, 3.596, 2.378], [4.951, 10.064, 10.064], [5.854, 2.678, 0.389], [6.65, 9.474, 6.364], [7.669, 0.068, 8.901], [7.304, 3.875, 5.227], [3.309, 6.41, 7.814], [6.034, 5.679, 3.235], [0.628, 4.497, 2.004], [10.059, 5.315, 9.81], [5.125, 1.714, 6.118], [8.494, 9.534, 1.366], [9.277, 8.232, 5.676], [2.114, 2.264, 5.988], [6.957, 5.087, 9.331], [0.651, 7.781, 8.091], [3.245, 1.212, 8.31], [5.657, 8.695, 2.161], [3.684, 4.663, 1.76]], "Ta": [[6.254, 6.721, 6.421]], "Y": [[0.138, 4.636, 5.418], [9.622, 1.986, 0.199], [0.261, 7.513, 3.172], [0.349, 0.56, 3.521]]}}, "structure_relaxed_by_dft": {"cubic_cell_side_angstrom": 10.411, "positions_angstrom": {"Mg": [[2.706, 2.123, 0.943], [4.391, 4.42, 5.176]], "N": [[5.076, 8.594, 0.566], [6.526, 5.394, 4.883], [7.578, 8.161, 5.726], [2.159, 3.929, 1.646], [6.921, 5.754, 7.764], [4.504, 4.925, 3.219], [3.377, 10.368, 9.415], [1.784, 3.718, 6.77], [9.691, 3.434, 1.977]], "O": [[2.769, 5.194, 8.735], [7.273, 5.067, 2.319], [3.858, 6.046, 0.87], [9.311, 0.418, 1.828], [2.726, 2.584, 9.127], [4.394, 9.437, 2.941], [2.34, 9.067, 1.097], [10.062, 8.511, 7.079], [0.474, 3.959, 9.282], [1.111, 0.851, 0.028], [6.229, 3.657, 9.54], [8.652, 3.945, 6.1], [5.325, 1.13, 0.348], [6.239, 6.208, 10.285], [4.541, 3.35, 1.048], [10.353, 6.495, 8.729], [5.946, 7.272, 2.872], [9.271, 8.178, 1.762], [2.45, 0.87, 2.481], [0.229, 5.71, 0.875], [1.048, 8.848, 9.252], [0.673, 5.313, 3.412], [2.01, 7.271, 7.326], [7.248, 2.638, 1.308], [1.758, 9.081, 3.56], [5.919, 0.38, 5.644], [7.009, 9.581, 2.117], [5.403, 8.491, 6.783], [7.821, 10.133, 7.334], [9.881, 6.758, 5.171], [6.065, 10.004, 8.929], [8.528, 4.89, 9.835], [4.687, 1.594, 7.662], [8.337, 9.573, 10.125], [0.99, 2.144, 4.851], [4.18, 7.255, 8.902], [4.229, 5.96, 6.545], [8.058, 1.538, 9.21], [9.759, 9.253, 4.528], [2.201, 1.018, 7.068], [6.018, 3.06, 5.903], [7.701, 3.076, 3.879], [3.721, 2.282, 5.371]], "Si": [[1.919, 3.867, 8.441], [1.889, 9.866, 10.163], [2.84, 9.716, 2.542], [4.818, 6.992, 10.372], [8.046, 3.62, 2.375], [4.957, 10.064, 10.062], [5.883, 2.688, 0.399], [6.651, 9.461, 6.378], [7.628, 0.036, 8.916], [7.312, 3.883, 5.254], [3.314, 6.428, 7.822], [6.024, 5.676, 3.229], [0.631, 4.495, 1.993], [10.078, 5.341, 9.808], [5.136, 1.71, 6.11], [8.473, 9.489, 1.364], [9.274, 8.201, 5.673], [2.122, 2.26, 5.979], [6.976, 5.117, 9.32], [0.664, 7.807, 8.091], [3.244, 1.235, 8.307], [5.65, 8.702, 2.182], [3.695, 4.642, 1.755]], "Ta": [[6.246, 6.718, 6.396]], "Y": [[0.095, 4.616, 5.424], [9.58, 1.938, 0.198], [0.244, 7.493, 3.153], [0.341, 0.523, 3.546]]}}, "run_times": ["a learned potential's quench at 7 K/ps in LAMMPS, 4 melts to a run, 4 runs (401 to 403 atoms): 3,247 to 3,753 s each on 4 vCPUs (AMD EPYC, Intel Xeon).", "a learned potential's quench of 6 small cells in LAMMPS (82 atoms): 224 s on 4 vCPUs (AMD EPYC).", "r²SCAN relaxation, 6 runs (78 to 82 atoms): 40 to 161 s each on 16 vCPUs (Intel Xeon).", "r²SCAN single point, 6 runs (78 to 82 atoms): 8 to 17 s each on 16 vCPUs (Intel Xeon).", "HSE06 single point, 6 runs (78 to 82 atoms): 21 to 38 s each on 16 vCPUs (Intel Xeon)."]}